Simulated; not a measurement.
{"formula": "La2Rh3IrGa4", "space_group": "P-4m2", "property": "Bader charges", "method": {"name": "r²SCAN, with Bader's analysis of the density", "program": "our DFT code", "known_error": "In our tests on over 100 crystals, our DFT code's and VASP's mean charges of an element differed by 0.01 e in the median, and by about 0.3 e at most, in perchlorates, where our DFT code's match a calculation with all the electrons."}, "notes": ["Sites are numbered by element in the order of the structure's list, and are given only where an element's atoms differ by 0.05 e or more.", "A Bader charge is not an oxidation state: in a salt it's usually smaller, and in an alloy it also counts how the atoms share the space.", "Our own script averages the atoms' charges, and gives any maximum of the density on a bond between two like atoms of a non-metal or metalloid to those atoms.", "Electrons between the atoms, as in an electride, count as an atom's unless the density has a maximum there.", "The values leave out spin–orbit coupling."], "values": {"mean_charges_e": {"La": 1.61, "Rh": -0.8, "Ir": -1.17, "Ga": 0.09}, "charges_of_unlike_sites_e": {"Rh1": -0.83, "Rh2": -0.83, "Rh3": -0.73, "Ga1": 0.13, "Ga2": 0.05}, "mean_basin_volumes_Å3": {"La": 21.4, "Rh": 20.1, "Ir": 22.7, "Ga": 15.6}}, "structure": {"cell": {"a": 4.31, "c": 10.127}, "sites": [["La", "2g", 0, 0.5, 0.2517], ["Rh", "1a", 0, 0, 0], ["Rh", "1b", 0.5, 0.5, 0], ["Rh", "1c", 0.5, 0.5, 0.5], ["Ir", "1d", 0, 0, 0.5], ["Ga", "2g", 0, 0.5, 0.6197], ["Ga", "2g", 0, 0.5, 0.8826]], "relaxed_in": "r²SCAN", "starting_structure": "a guess, made by putting other elements into another crystal's structure, and relaxing or resizing it with learned potentials"}, "ground_state": {"method": "r²SCAN", "program": "our DFT code", "energy_above_hull_meV_per_atom": 0, "magnetic_order": "none"}, "run_times": {"this_property": ["Our DFT code, r²SCAN single point with Bader charges (10 atoms, 486 k-points): 60 s on 4 vCPUs (AMD EPYC)."]}}